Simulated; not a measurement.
{"property": "segregation of a dopant, solute or vacancy to a planar fault", "host": "SiC", "host_structure": "zinc-blende", "fault": "antiphase boundary on (1 1 0)", "guest": "C on a site of Si, neutral", "series": ["Guests on sites of Si at the antiphase boundary on (1 1 0) in zinc-blende SiC"], "definition": "A segregation energy is that of the cell with the guest at a site, less that with it at the reference, 8.5 Å from the fault's middle. A negative one means that the fault binds the guest. The two elements change places across the boundary, so that as built like atoms bond, as many of each. As the clean fault relaxed, its two sides moved 0.4 Å sideways from the ideal structure's. The record is for this charge alone, which needn't be the stable one.", "method": "r²SCAN, with plane waves and PAW, in a fixed periodic cell of 352 sites, in which the faults lie 17 Å apart and the guest 10.7 Å from its images. The learned potential PET-MAD, which knows no charge, relaxed 23 starts, with the guest or its neighbours pushed off each site. r²SCAN relaxed every atom, from each ideal site, shaken and without symmetry. The plane waves faded out smoothly about a cutoff of 390 eV, with Gaussian smearing of 0.01 eV, and energies are taken to zero width. The k-mesh was 2×2×1, shifted off Γ. The DFT code's search for lower electronic states ran on each final structure, and included magnetic ones. HSE06 and PBEsol repeated the main sites as single points on r²SCAN's structures, at 390 and 390 eV. The structures were scaled by 1.000 for PBEsol, which brings the pure host to that functional's own volume. There is no spin–orbit coupling, and no vibration or temperature. Neighbours are listed out to 2.30 Å, or to 1.22 times the nearest one's distance if that is more.", "known_errors": "No segregation energy has been checked against a measurement. Wider or longer cells moved ten guests' energies by 0.003 eV (3%) on average, and at most by 0.019. A search with about three times the starts, and harder shakes, changed one of 32 cases drawn at random by over 0.01 eV: an interstitial H, by 0.08. None of those guests had a lone pair.", "doubts": ["Some of these results are doubtful; see the notes after them."], "segregation_energy_on_the_site_nearest_the_fault's_middle_eV": {"r2SCAN": -1.769, "HSE06": -1.705, "PBEsol": -1.584}, "agreement": "The methods agree on the sign. They span 0.185, or 11% of their mean size.", "sites": [{"height_ang": -0.87, "segregation_energy_eV": {"r2SCAN": -1.769, "HSE06": -1.705, "PBEsol": -1.584}, "r2SCAN": {"without_the_guest": {"neighbours_ang": "1 C at 1.869, 2 C at 1.894, 1 Si at 2.290"}, "neighbours_ang": "1 C at 1.663, 2 C at 1.678, 1 Si at 2.030", "move_off_the_site_ang": 0.06, "gap_on_a_mesh_that_misses_the_band_edges_eV": 1.3}}, {"height_ang": -2.32, "segregation_energy_eV": {"r2SCAN": -0.03, "HSE06": -0.006, "PBEsol": -0.028}, "r2SCAN": {"without_the_guest": {"neighbours_ang": "2 C at 1.884, 1 C at 1.900, 1 C at 1.925"}, "neighbours_ang": "2 C at 1.669, 1 C at 1.701, 1 C at 1.707", "move_off_the_site_ang": 0.01, "gap_on_a_mesh_that_misses_the_band_edges_eV": 1.36}}, {"height_ang": -3.91, "segregation_energy_eV": {"r2SCAN": -0.307}, "r2SCAN": {"without_the_guest": {"neighbours_ang": "1 C at 1.866, 1 C at 1.881, 2 C at 1.886"}, "neighbours_ang": "1 C at 1.635, 1 C at 1.667, 2 C at 1.687", "move_off_the_site_ang": 0.01, "gap_on_a_mesh_that_misses_the_band_edges_eV": 1.38}}, {"height_ang": -5.43, "segregation_energy_eV": {"r2SCAN": 0.036}, "r2SCAN": {"without_the_guest": {"neighbours_ang": "2 C at 1.886, 1 C at 1.891, 1 C at 1.899"}, "neighbours_ang": "3 C at 1.682, 1 C at 1.692", "move_off_the_site_ang": 0.01, "gap_on_a_mesh_that_misses_the_band_edges_eV": 1.37}}, {"height_ang": -6.98, "segregation_energy_eV": {"r2SCAN": -0.097}, "r2SCAN": {"without_the_guest": {"neighbours_ang": "2 C at 1.882, 2 C at 1.887"}, "neighbours_ang": "1 C at 1.668, 1 C at 1.673, 2 C at 1.686", "move_off_the_site_ang": 0.01, "gap_on_a_mesh_that_misses_the_band_edges_eV": 1.38}}, {"height_ang": 8.52, "role": "the reference", "stands_at_eV": 0.0, "r2SCAN": {"without_the_guest": {"neighbours_ang": "4 C at 1.888"}, "neighbours_ang": "4 C at 1.682", "move_off_the_site_ang": 0.0, "gap_on_a_mesh_that_misses_the_band_edges_eV": 1.38}}], "relaxation_volume_at_the_reference_from_the_cell's_pressure_r2SCAN_ang3": -9.6, "clean_fault_r2SCAN": {"energy_mJ_per_m2": 2265, "expansion_along_the_normal_ang": 0.091, "volume_for_each_site_ang3": 10.39}, "perfect_crystal_r2SCAN": {"space_group": "F-43m (216)", "unstrained_cell_to_which_the_indices_refer": {"a_ang": 4.356, "b_ang": 4.356, "c_ang": 4.356, "alpha": 90.0, "beta": 90.0, "gamma": 90.0}, "bulk_modulus_at_fixed_shape_and_sites_GPa": 227, "unstrained_gap_eV": 1.72}, "structures_r2SCAN": {"about": "The atoms are those nearest the guest, in Å from it, with z along the fault's normal.", "cell_ang": [[6.161, -8.713, 0.0], [6.161, 8.713, 0.0], [0.0, 0.0, 34.066]], "at_a_height_of_-0.87_ang": ["C 0.000 0.000 0.000", "C 0.000 -0.946 -1.368", "C -1.368 0.968 0.082", "C 1.368 0.968 0.082", "Si 0.000 -1.324 1.539", "C -1.511 1.748 1.527", "C 1.511 1.748 1.527", "Si -1.529 -2.114 -1.463", "Si 1.529 -2.114 -1.463", "Si 0.000 0.036 -3.014", "Si -1.500 2.166 -1.483", "Si 1.500 2.166 -1.483", "Si 3.036 -0.002 -0.053", "Si -3.037 -0.002 -0.053", "C 0.000 -0.371 3.152", "C -1.512 -2.497 1.519", "C 1.512 -2.497 1.519", "Si 0.000 2.873 1.677"], "at_the_reference": ["C 0.000 0.000 0.000", "C 0.000 0.974 -1.371", "C 0.000 0.974 1.371", "C 1.374 -0.972 0.000", "C -1.374 -0.972 0.000", "Si 1.505 -2.143 -1.518", "Si 1.505 -2.143 1.518", "Si -1.505 -2.143 -1.518", "Si -1.505 -2.143 1.518", "Si 0.000 -0.016 -3.028", "Si 0.000 -0.016 3.028", "Si 1.526 2.145 -1.496", "Si 1.526 2.145 1.496", "Si -1.526 2.145 -1.496", "Si -1.526 2.145 1.496", "Si 3.033 0.013 0.000", "Si -3.033 0.013 0.000"]}, "notes_on_the_results": {"doubts": ["The two farthest sites differ by 0.097 eV, or 5% of the largest energy near the fault, so the reference is that uncertain."]}, "run_times": ["r²SCAN relaxation of the perfect crystal, in the DFT code (2 atoms): 8 s on 8 vCPUs (AMD EPYC).", "a search of a boundary's structures on the learned potential PET-MAD (44 atoms): 53 s on 16 vCPUs (Intel Xeon).", "r²SCAN relaxation of a fault, with single points of it and of the perfect crystal, in the DFT code (44 atoms): 201 s on 16 vCPUs (AMD EPYC).", "a search of a guest's sites and forms on the learned potential PET-MAD (352 atoms): 218 s on 16 vCPUs (AMD EPYC).", "r²SCAN runs of the wide cell without a guest, in the DFT code, 2 runs (352 atoms): 48 to 88 s each on 16 vCPUs (AMD EPYC, AMD EPYC 9755).", "r²SCAN relaxation and single point of a guest at one site, in the DFT code, 6 runs (352 atoms): 303 to 743 s each on 16 vCPUs (AMD EPYC, AMD EPYC 9755, Intel Xeon).", "HSE06 single points on r²SCAN's structures, in the DFT code (352 atoms): 2,354 s on 32 vCPUs (Intel Xeon).", "PBEsol search for the perfect crystal's volume, in the DFT code (2 atoms): 3 s on 8 vCPUs (AMD EPYC).", "PBEsol single points on r²SCAN's structures, in the DFT code, 3 runs (352 atoms): 249 to 498 s each on 16 vCPUs (AMD EPYC 9755, Intel Xeon 6975P-C)."]}